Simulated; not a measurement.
{"material": "amorphous Al₅₅Si₄₅ oxide", "family": "silicate, aluminate and oxynitride glasses", "design": {"Al": 55, "Mg": 0, "Sr": 0, "La": 0, "Y": 0, "Sc": 0, "Ta": 0, "Ti": 0, "nitrogen": 0}, "nominal_atomic_percent": {"Al": 20.18, "Si": 16.51, "O": 63.3}, "method": "One small cell of this glass, which a learned potential quenched from the melt. r²SCAN in the DFT code relaxed the atoms without spin, in a cell whose volume the potential had set, and HSE06 was run on the result. A gap lies between a cell's highest filled and lowest empty levels at Γ, so tail and defect states count. The formation energy is from the elements' crystals and O₂ and N₂ molecules, with no correction. The quench is many orders of magnitude faster than any real melt's, and the glass has no hydrogen or pores, so a deposited film may be denser or lighter. This composition may crystallise or unmix when it is really melted.", "check_against_measurements": "None of these values has been checked against measurements.", "atoms_in_the_cell": {"Al": 16, "O": 50, "Si": 13}, "shows_crystalline_order": false, "formation_energy_ev_per_atom": -3.012, "r2scan_gap_ev": 4.384, "hse06_gap_ev": 5.502, "relaxation": {"converged": true, "steps": 5, "energy_change_ev": -0.083, "largest_force_left_ev_per_angstrom": 0.045}, "structure_from_the_learned_potential": {"cubic_cell_side_angstrom": 10.138, "positions_angstrom": {"Al": [[0.151, 9.775, 9.382], [0.744, 1.614, 6.037], [8.982, 8.223, 1.873], [2.741, 9.602, 1.126], [8.99, 7.295, 4.457], [2.623, 9.909, 7.94], [1.098, 2.537, 8.617], [9.478, 1.191, 1.104], [8.454, 3.44, 2.344], [3.984, 2.476, 0.673], [4.478, 3.726, 5.704], [2.621, 5.997, 4.583], [0.324, 5.736, 9.234], [5.241, 6.722, 8.826], [5.625, 5.175, 1.549], [3.046, 4.05, 2.85]], "O": [[9.829, 4.506, 2.285], [8.229, 8.631, 3.449], [3.574, 7.366, 4.379], [2.069, 8.669, 6.87], [5.622, 8.784, 3.806], [2.506, 2.529, 2.179], [7.976, 2.111, 1.049], [6.54, 0.411, 9.683], [6.404, 6.692, 7.528], [4.279, 0.197, 8.112], [5.013, 8.322, 9.523], [8.142, 7.181, 0.852], [0.881, 6.297, 0.656], [0.453, 7.044, 8.143], [9.455, 9.569, 0.855], [9.808, 8.071, 5.856], [5.701, 4.892, 5.843], [7.358, 4.696, 1.584], [7.061, 0.813, 3.882], [8.06, 4.613, 6.99], [1.615, 0.162, 2.277], [7.544, 3.303, 3.779], [1.982, 5.501, 2.92], [5.267, 6.474, 2.57], [0.236, 1.459, 9.749], [1.333, 4.408, 8.57], [9.994, 7.079, 2.955], [7.814, 2.532, 8.658], [9.975, 1.976, 2.554], [9.71, 0.458, 5.594], [5.584, 2.771, 10.132], [3.456, 3.666, 7.097], [3.636, 8.433, 1.979], [5.236, 2.365, 4.947], [2.866, 2.966, 9.52], [1.583, 1.896, 4.547], [3.792, 5.652, 8.858], [7.482, 9.225, 5.839], [7.773, 6.38, 5.156], [6.141, 5.807, 10.058], [3.383, 4.4, 4.51], [4.331, 4.025, 1.689], [9.962, 2.756, 7.159], [4.065, 0.586, 0.545], [1.896, 9.451, 9.605], [1.406, 6.25, 5.758], [1.728, 1.243, 7.492], [9.264, 9.535, 8.005], [8.861, 5.103, 9.514], [7.586, 2.138, 6.133]], "Si": [[6.96, 5.692, 6.378], [6.812, 2.221, 4.689], [3.033, 4.301, 8.487], [8.995, 9.464, 6.435], [0.574, 5.799, 2.13], [6.999, 9.413, 4.273], [6.934, 1.993, 9.876], [4.509, 7.77, 3.142], [8.324, 3.057, 7.22], [1.028, 7.469, 6.724], [7.76, 5.731, 0.326], [1.39, 1.592, 2.989], [5.039, 9.924, 9.466]]}}, "structure_relaxed_by_dft": {"cubic_cell_side_angstrom": 10.138, "positions_angstrom": {"Al": [[0.165, 9.779, 9.369], [0.735, 1.599, 6.029], [8.977, 8.227, 1.888], [2.773, 9.597, 1.115], [8.983, 7.282, 4.477], [2.651, 9.914, 7.92], [1.103, 2.539, 8.595], [9.481, 1.198, 1.099], [8.439, 3.458, 2.355], [3.995, 2.474, 0.658], [4.483, 3.695, 5.714], [2.62, 5.995, 4.607], [0.334, 5.75, 9.239], [5.256, 6.736, 8.813], [5.611, 5.168, 1.539], [3.061, 4.049, 2.866]], "O": [[9.823, 4.515, 2.273], [8.232, 8.632, 3.466], [3.572, 7.365, 4.412], [2.075, 8.678, 6.856], [5.624, 8.762, 3.795], [2.477, 2.549, 2.179], [7.973, 2.11, 1.041], [6.554, 0.413, 9.66], [6.421, 6.704, 7.519], [4.296, 0.235, 8.103], [5.003, 8.334, 9.52], [8.136, 7.186, 0.873], [0.897, 6.308, 0.666], [0.474, 7.072, 8.167], [9.464, 9.573, 0.853], [9.793, 8.067, 5.88], [5.719, 4.839, 5.889], [7.347, 4.697, 1.577], [7.052, 0.796, 3.899], [8.087, 4.632, 6.997], [1.633, 0.169, 2.25], [7.528, 3.293, 3.78], [1.985, 5.5, 2.93], [5.244, 6.439, 2.588], [0.238, 1.471, 9.747], [1.334, 4.417, 8.564], [9.996, 7.077, 2.966], [7.819, 2.546, 8.65], [9.963, 1.96, 2.564], [9.699, 0.447, 5.586], [5.591, 2.784, 10.104], [3.429, 3.654, 7.092], [3.625, 8.41, 1.986], [5.208, 2.341, 4.914], [2.877, 2.971, 9.51], [1.578, 1.895, 4.541], [3.798, 5.669, 8.834], [7.47, 9.203, 5.851], [7.753, 6.357, 5.131], [6.149, 5.817, 10.057], [3.393, 4.404, 4.524], [4.33, 4.003, 1.685], [9.958, 2.743, 7.148], [4.092, 0.59, 0.549], [1.91, 9.465, 9.59], [1.398, 6.241, 5.78], [1.721, 1.234, 7.482], [9.258, 9.561, 8.009], [8.875, 5.126, 9.542], [7.549, 2.162, 6.131]], "Si": [[6.963, 5.681, 6.385], [6.791, 2.208, 4.685], [3.039, 4.311, 8.482], [8.974, 9.469, 6.438], [0.584, 5.801, 2.139], [6.983, 9.397, 4.29], [6.934, 1.992, 9.86], [4.498, 7.745, 3.16], [8.324, 3.068, 7.207], [1.029, 7.479, 6.733], [7.752, 5.738, 0.334], [1.388, 1.586, 2.978], [5.055, 9.934, 9.446]]}}, "run_times": ["a learned potential's quench at 7 K/ps in LAMMPS, 4 melts to a run, 4 runs (398 to 403 atoms): 3,744 to 4,692 s each on 4 vCPUs (AMD EPYC).", "a learned potential's quench of 6 small cells in LAMMPS (79 atoms): 255 s on 4 vCPUs (AMD EPYC).", "r²SCAN relaxation, 6 runs (79 atoms): 12 to 84 s each on 16 vCPUs (AMD EPYC, Intel Xeon).", "r²SCAN single point, 6 runs (79 atoms): 5 to 10 s each on 16 vCPUs (AMD EPYC, Intel Xeon).", "HSE06 single point, 6 runs (79 atoms): 17 to 39 s each on 16 vCPUs (AMD EPYC, Intel Xeon)."]}